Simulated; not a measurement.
{"formula": "BaCuIn2Ge", "space_group": "I4mm", "property": "orbital make-up of the electronic states", "method": {"name": "r²SCAN, with Löwdin's projections of the states", "program": "our DFT code", "known_error": "In our tests on 61 crystals, our DFT code and VASP agreed within 0.05 eV on a centre and 1 point on a share nine times in ten, but another choice of orbitals often changes a share by 10 to 60% of itself, and typically moves a centre by 0.1 eV, or by 0.3 for an early metal's d and 0.7 for a metal's p."}, "notes": ["Our DFT code projects the states on free atoms' orbitals, made orthogonal by Löwdin's method, and our own script averages over energy, so counts and shares are approximate.", "A shell's centre is the mean energy of the middle 80% of its filled states, over all its element's atoms, and its marks are the means around their 10% and 90% points. Its count includes its share of the bonds, so a formally empty shell has one too.", "Energies are from the Fermi level, and states are counted down to −12 eV, or −17 for Ba 5p, In 5s, In 5p, Ge 4s and Ge 4p. A shell may have gaps between its marks, so its centre is a mean and needn't be a level. Weight in a distant band can pull a mark far out, and the centre too.", "Densities of states are of both spins, and are converged to about 5%, except beside narrow peaks and in dips. Those at the Fermi level are averaged over about 0.1 eV, so beside a steep edge they take in its tail.", "The rest of the states lies in shells that aren't named, such as most elements' outer s, or in no orbital, as between the atoms. Most metals' empty p shells aren't projected on, so their neighbours' counts and shares take in part of that weight.", "The empty d shell of Ba is projected on for the shares, and not for the counts.", "The d shell of Ba is wide enough to take in part of the neighbours' states, so its weight at the Fermi level can be too high.", "These states are calculated without spin–orbit coupling, which would split Ba 5p and In 5p."], "values": {"filled_shells": {"Ba 5p": {"electrons_per_atom": 5.9, "centre_eV": -13.63, "lower_mark_eV": -13.8, "upper_mark_eV": -12.7}, "Cu 3d": {"electrons_per_atom": 9.8, "centre_eV": -3.09, "lower_mark_eV": -3.5, "upper_mark_eV": -2.4}, "In 5s": {"electrons_per_atom": 1.3, "centre_eV": -5.28, "lower_mark_eV": -8.6, "upper_mark_eV": -1.3}, "In 5p": {"electrons_per_atom": 2.2, "centre_eV": -3.14, "lower_mark_eV": -8.8, "upper_mark_eV": -0.6}, "Ge 4s": {"electrons_per_atom": 1.5, "centre_eV": -8.22, "lower_mark_eV": -9.9, "upper_mark_eV": -4.1}, "Ge 4p": {"electrons_per_atom": 3.2, "centre_eV": -2.45, "lower_mark_eV": -6.3, "upper_mark_eV": -0.6}}, "states_at_the_fermi_level_per_eV_per_atom": 0.28, "mean_states_per_eV_per_atom_in_ranges_from_the_fermi_level": {"−1.5 to 0 eV": 0.45, "−0.3 to 0 eV": 0.34, "0 to 0.3 eV": 0.25, "0 to 1.5 eV": 0.35}, "shares_at_the_fermi_level_percent": {"In 5p": 34, "Ge 4p": 21, "Ba 5d": 21, "In 5s": 11, "Cu 3d": 6, "Ge 4s": 1, "the rest": 6}, "states_at_the_fermi_level_per_eV_per_atom_of_its_element": {"Ba 5d": 0.3, "Cu 3d": 0.082, "In 5s": 0.078, "In 5p": 0.24, "Ge 4s": 0.009, "Ge 4p": 0.31}}, "structure": {"cell": {"a": 4.602, "c": 11.516}, "sites": [["Ba", "2a", 0, 0, 0], ["Cu", "2a", 0, 0, 0.3775], ["In", "4b", 0, 0.5, 0.2528], ["Ge", "2a", 0, 0, 0.5925]], "relaxed_in": "r²SCAN", "starting_structure": "a guess, made by putting other elements into another crystal's structure, and relaxing or resizing it with learned potentials"}, "ground_state": {"method": "r²SCAN", "program": "our DFT code", "energy_above_hull_meV_per_atom": 7, "magnetic_order": "none"}, "notes_on_the_results": {"notes": ["Within 1.5 eV of the Fermi level the density of states, per eV and atom and averaged over about 0.1 eV, is highest (0.89) at the lower end of that range. Within 1.5 eV of the Fermi level it is lowest (0.19) at +0.85 eV."]}, "run_times": {"this_property": ["Our DFT code, r²SCAN single point with density of states, 2 runs (5 atoms, 8×8×8 k-mesh, 15×15×15 k-mesh for the density of states): 48 to 52 s each on 4 vCPUs (AMD EPYC).", "Of these, the runs added for the analysis of the shells (methods run: r²SCAN) used 3.5 vCPU-minutes.", "Of these, the runs added for the analysis of the Fermi level (methods run: r²SCAN) used 3.2 vCPU-minutes.", "A calculation may also rest on runs that weren't added for it."]}}